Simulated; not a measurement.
{"formula": "SrGe2O5", "space_group": "C2/c", "property": "infrared spectrum", "method": {"name": "r²SCAN, from the harmonic vibrations at Γ and the Born charges", "program": "dft", "known_error": "In our tests of r²SCAN on 200 measured infrared and Raman lines of 41 crystals, half of the frequencies were within 1.6% and nine in ten within 7%, soft ones worst, but no intensity was compared with a measurement."}, "notes": ["By symmetry, the optical modes are 9Ag + 12Bg, seen in Raman spectra alone; and 11Au + 13Bu, seen in infrared spectra alone.", "Only a few kinds of bond are examined in naming a mode's motion, so it may also stretch others.", "The lines are at their harmonic, transverse frequencies. Stability away from Γ wasn't calculated. Intensities are areas, averaged over directions and for a mole of the formula as it's written. A relative one has the largest as 100, and is null where symmetry forbids the line. Brackets give the direction of the field that is absorbed. Only the main shares of the kinetic energy are given.", "The remaining notes are on the crystal's structure and ground state.", "The gap in r²SCAN is typically 20 to 30% too narrow, by our tests."], "values": {"infrared_active_lines": 24, "strongest_line_cm-1": 719, "its_intensity_km_per_mol": 926, "total_intensity_km_per_mol": 5580, "highest_polar_longitudinal_frequency_cm-1": 839, "lines": [{"frequency_cm-1": 59, "symmetry": "Bg", "relative_intensity": null, "raman_active": true, "kinetic_energy": "Sr 73%"}, {"frequency_cm-1": 105, "symmetry": "Bu (⊥ b)", "relative_intensity": 8, "raman_active": false, "kinetic_energy": "Sr 64%, Ge 21%"}, {"frequency_cm-1": 116, "symmetry": "Bg", "relative_intensity": null, "raman_active": true, "kinetic_energy": "O 57%, Ge 26%, Sr 17%"}, {"frequency_cm-1": 139, "symmetry": "Ag", "relative_intensity": null, "raman_active": true, "kinetic_energy": "Sr 54%, Ge 27%, O 19%"}, {"frequency_cm-1": 161, "symmetry": "Au (∥ b)", "relative_intensity": 4, "raman_active": false, "kinetic_energy": "Ge 72%, Sr 25%"}, {"frequency_cm-1": 163, "symmetry": "Bg", "relative_intensity": null, "raman_active": true, "kinetic_energy": "Sr 58%, Ge 24%, O 18%"}, {"frequency_cm-1": 167, "symmetry": "Bu (⊥ b)", "relative_intensity": 0, "raman_active": false, "kinetic_energy": "Sr 53%, Ge 37%"}, {"frequency_cm-1": 197, "symmetry": "Bu (⊥ b)", "relative_intensity": 2, "raman_active": false, "kinetic_energy": "Ge 71%, O 26%"}, {"frequency_cm-1": 211, "symmetry": "Bu (⊥ b)", "relative_intensity": 59, "raman_active": false, "kinetic_energy": "Ge 73%, O 20%", "motion": "stretches Ge–O"}, {"frequency_cm-1": 223, "symmetry": "Ag", "relative_intensity": null, "raman_active": true, "kinetic_energy": "Sr 42%, Ge 37%, O 21%"}, {"frequency_cm-1": 225, "symmetry": "Au (∥ b)", "relative_intensity": 9, "raman_active": false, "kinetic_energy": "Sr 36%, Ge 35%, O 28%"}, {"frequency_cm-1": 229, "symmetry": "Bg", "relative_intensity": null, "raman_active": true, "kinetic_energy": "Ge 42%, Sr 37%, O 21%"}, {"frequency_cm-1": 249, "symmetry": "Au (∥ b)", "relative_intensity": 17, "raman_active": false, "kinetic_energy": "O 80%"}, {"frequency_cm-1": 251, "symmetry": "Bu (⊥ b)", "relative_intensity": 26, "raman_active": false, "kinetic_energy": "Ge 63%, O 36%"}, {"frequency_cm-1": 262, "symmetry": "Bg", "relative_intensity": null, "raman_active": true, "kinetic_energy": "O 85%"}, {"frequency_cm-1": 279, "symmetry": "Bu (⊥ b)", "relative_intensity": 3, "raman_active": false, "kinetic_energy": "O 70%, Ge 23%"}, {"frequency_cm-1": 283, "symmetry": "Ag", "relative_intensity": null, "raman_active": true, "kinetic_energy": "O 92%"}, {"frequency_cm-1": 295, "symmetry": "Bg", "relative_intensity": null, "raman_active": true, "kinetic_energy": "O 56%, Ge 39%"}, {"frequency_cm-1": 305, "symmetry": "Bu (⊥ b)", "relative_intensity": 29, "raman_active": false, "kinetic_energy": "O 65%, Ge 33%"}, {"frequency_cm-1": 308, "symmetry": "Au (∥ b)", "relative_intensity": 0, "raman_active": false, "kinetic_energy": "Ge 75%, O 24%"}, {"frequency_cm-1": 330, "symmetry": "Bu (⊥ b)", "relative_intensity": 28, "raman_active": false, "kinetic_energy": "O 89%"}, {"frequency_cm-1": 331, "symmetry": "Au (∥ b)", "relative_intensity": 47, "raman_active": false, "kinetic_energy": "Ge 55%, O 41%"}, {"frequency_cm-1": 341, "symmetry": "Bg", "relative_intensity": null, "raman_active": true, "kinetic_energy": "O 97%"}, {"frequency_cm-1": 351, "symmetry": "Ag", "relative_intensity": null, "raman_active": true, "kinetic_energy": "O 99%"}, {"frequency_cm-1": 383, "symmetry": "Au (∥ b)", "relative_intensity": 18, "raman_active": false, "kinetic_energy": "O 80%, Ge 20%"}, {"frequency_cm-1": 399, "symmetry": "Ag", "relative_intensity": null, "raman_active": true, "kinetic_energy": "O 91%"}, {"frequency_cm-1": 401, "symmetry": "Bu (⊥ b)", "relative_intensity": 35, "raman_active": false, "kinetic_energy": "O 79%, Ge 18%"}, {"frequency_cm-1": 437, "symmetry": "Bg", "relative_intensity": null, "raman_active": true, "kinetic_energy": "O 89%"}, {"frequency_cm-1": 443, "symmetry": "Au (∥ b)", "relative_intensity": 17, "raman_active": false, "kinetic_energy": "O 89%"}, {"frequency_cm-1": 459, "symmetry": "Ag", "relative_intensity": null, "raman_active": true, "kinetic_energy": "O 99%"}, {"frequency_cm-1": 475, "symmetry": "Au (∥ b)", "relative_intensity": 28, "raman_active": false, "kinetic_energy": "O 53%, Ge 47%"}, {"frequency_cm-1": 478, "symmetry": "Bu (⊥ b)", "relative_intensity": 31, "raman_active": false, "kinetic_energy": "O 75%, Ge 24%", "motion": "stretches Ge–O"}, {"frequency_cm-1": 485, "symmetry": "Bg", "relative_intensity": null, "raman_active": true, "kinetic_energy": "O 96%", "motion": "stretches Ge–O"}, {"frequency_cm-1": 524, "symmetry": "Ag", "relative_intensity": null, "raman_active": true, "kinetic_energy": "O 93%"}, {"frequency_cm-1": 538, "symmetry": "Au (∥ b)", "relative_intensity": 9, "raman_active": false, "kinetic_energy": "O 94%"}, {"frequency_cm-1": 632, "symmetry": "Bg", "relative_intensity": null, "raman_active": true, "kinetic_energy": "O 89%", "motion": "stretches Ge–O"}, {"frequency_cm-1": 678, "symmetry": "Bg", "relative_intensity": null, "raman_active": true, "kinetic_energy": "O 85%, Ge 15%", "motion": "stretches Ge–O"}, {"frequency_cm-1": 684, "symmetry": "Bu (⊥ b)", "relative_intensity": 65, "raman_active": false, "kinetic_energy": "O 85%", "motion": "stretches Ge–O"}, {"frequency_cm-1": 704, "symmetry": "Ag", "relative_intensity": null, "raman_active": true, "kinetic_energy": "O 86%", "motion": "stretches Ge–O"}, {"frequency_cm-1": 716, "symmetry": "Au (∥ b)", "relative_intensity": 59, "raman_active": false, "kinetic_energy": "O 84%, Ge 16%", "motion": "stretches Ge–O"}, {"frequency_cm-1": 719, "symmetry": "Bu (⊥ b)", "relative_intensity": 100, "raman_active": false, "kinetic_energy": "O 86%", "motion": "stretches Ge–O"}, {"frequency_cm-1": 785, "symmetry": "Au (∥ b)", "relative_intensity": 5, "raman_active": false, "kinetic_energy": "O 99%", "motion": "stretches Ge–O"}, {"frequency_cm-1": 794, "symmetry": "Ag", "relative_intensity": null, "raman_active": true, "kinetic_energy": "O 100%", "motion": "stretches Ge–O"}, {"frequency_cm-1": 796, "symmetry": "Bu (⊥ b)", "relative_intensity": 4, "raman_active": false, "kinetic_energy": "O 91%", "motion": "stretches Ge–O"}, {"frequency_cm-1": 854, "symmetry": "Bg", "relative_intensity": null, "raman_active": true, "kinetic_energy": "O 93%", "motion": "stretches Ge–O"}]}, "structure": {"cell": {"a": 6.701, "b": 8.995, "c": 6.923, "beta": 112.67}, "sites": [["Sr", "4e", 0, 0.3352, 0.25], ["Ge", "4a", 0, 0, 0], ["Ge", "4e", 0, 0.6918, 0.25], ["O", "4e", 0, 0.063, 0.25], ["O", "8f", 0.1008, 0.1963, 0.6], ["O", "8f", 0.1957, 0.4279, 0.9248]], "relaxed_in": "r²SCAN", "starting_structure": "a guess, made by putting other elements into another crystal's structure, and relaxing or resizing it with learned potentials"}, "ground_state": {"method": "r²SCAN", "program": "dft", "energy_above_hull_meV_per_atom": 11, "magnetic_order": "none"}, "notes_on_the_results": {"notes": ["The Born charges, as means over directions and each element's atoms, are 2.51 for Sr, 3.84 for Ge and −2.04 for O. A line's dipole needn't follow from the mean Born charges, since their principal values run from 2.98 to 4.86 for Ge and from −3.02 to −1.39 for O."]}, "run_times": {"this_property": ["r²SCAN DFPT Γ-point phonons, permittivity and Born charges with their ground state (16 atoms, 48 k-points, further k-points of its own for the field's response): 33 s on 16 vCPUs (AMD EPYC)."]}}